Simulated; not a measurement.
{"series": "Thermal ALD on CoAl(110) from CoCp2", "what_changes": "the co-reactant", "about": "These values are gathered from the members' own records, and the series may have further members that aren't given here. A pair of members is compared in the methods that have both. The methods disagree on it if two put it in opposite orders, each by more than any stated margin, and it's otherwise too close to tell if one is within that margin. Signs are counted likewise. A percentage is null where the mean size is within the margin. Agreement between methods doesn't show that they're right.", "quantities": [{"quantity": "the lowest temperature at which the film grows, limited or not, in K", "methods_and_checks": ["Our own mean-field simulations of thermal ALD on one face of the film, every 25 °C from 50 to 650 °C, with rate constants from plane-wave DFT: rev-vdW-DF2's structures and vibrations, and each functional's single points. Doses are 10 Pa of the precursor for 2 s and 100 Pa of each co-reactant for 10 s. optB88-vdW is close kin to rev-vdW-DF2, and RPBE has no dispersion, which can give a molecule a false barrier to landing. The model has only the film's own surface and buries free carbon only where a quantity says so, so it can miss the decomposition that ends a real window. It assumes that by-products never return, so that an uphill cycle can run, that a dose of Si or B limits itself, and that just one layer of a compound film can react in a cycle, and mixes freely. It also assumes that H and a co-reactant's own species don't crowd the precursor's, though in DFT's layers they do. Many windows rest on that, so a note gives rev-vdW-DF2's value with shared crowding where it differs. Each cycle has its own list of steps, whose choice can change a carbon-bearing precursor's growth hundreds of times, and decide whether there is any. A full layer can jam, since a step's products need their whole size in it, which can give a false lack of growth. Growth can be very sensitive to those sizes: making one residue 7% smaller cut one cycle's a hundredfold, and giving fragments that differ only in H their own sizes, in place of one, moved some onsets by over 200 K, in several functionals alike. Growth counts as the film's where it's near its composition, the precursor doesn't go on depositing with its residues, and no one foreign solid stays favoured, with over one atom a nm² of its foreign elements on the face, through all the doses (in unlimited growth, the precursor's) of the last cycle, or of most of the last ones where they swing. One usually is after some dose, so a real film may be impure. Growth doesn't count as self-limited where a longer dose of the precursor, or of a co-reactant with Al or Zn, was found to raise the deposit steeply, to several layers. All four functionals put every checked deposition from a halide, a carbonyl or RuO4 too far uphill, by about half of its enthalpy's mean size, so a lack of growth, or etching, may be false even where they agree. This model missed our pass mark against published processes (70% of each outcome right, and temperatures within 50 K, better than guessing their median and 75% in order). So did an earlier version, whose cases guided its changes. It ran at its own doses, on flat faces, and is fitted to no case, but wasn't built blind to any. Growth counted, self-limited or not, at any temperature that the paper tried, unless one foreign solid stayed favoured. The figures are rev-vdW-DF2's. Its new cases are too few for a pass. Of 6 processes that grew the metal, it grew it in 3, but all of those are just old cases with one more dose. In 6 that grew an oxide or a nitride, it grew no metal, but nothing else either. For 7 precursors, its temperatures of decomposition were a mean 219 K from the published ones (42% of the absolute temperature; +162 K with its sign), or 120 K (23%; +40 K) if their carbon can become graphite, against 85 K for guessing their median. Many of the published ones are only upper bounds, and one is disputed. On the old cases, which are no test of the changes, it grew the metal in 19 of the 24 that did (RPBE in 4, and rev-vdW-DF2 in 2 if every adsorbate crowds every other), and wrongly in 3 of the 11 that didn't. It was off by 78 K (16%; +58 K) in 18 lowest reported temperatures of growth, against 47 K for guessing, and by 267 K (50%; +255 K) in 8 of decomposition, or 126 K (24%; +37 K) with graphite, against 86 K. Temperatures outside 50 to 650 °C count as those ends, and without graphite 9 of the 15 precursors didn't decompose below 650 °C. Most of the processes that grew the metal burn the ligands of Ru, Rh or Ir, and none confirms the model's growth from a chloride, or of a silicide or an aluminide. The model also missed our pass mark on published processes for Co, Cu, Ni, Pt, W and four nitrides, with no silicide or aluminide among them. They were listed beforehand, but the model was then changed after runs on closely related cycles, and a few weren't calculated. In rev-vdW-DF2 it grew the metal in 13 of 15 that did (7 if every adsorbate crowds every other, and 4 in RPBE), though two of those were only a Cu precursor's own decomposition. The count stayed at 13 until more of nitrogen's steps were added, which made it 14, but that came after these results had been seen, so the gain is no test. It grew the metal in just 2 of 12 more that had been set aside as poorer tests. It grew a conducting nitride in 2 of 10 that did, and only from 450 °C. Of 28 that gave an oxide, another nitride or nothing, it wrongly grew the conductor in 11 (4 with that crowding), and nothing in 14. With O₂ or O₃ as the only co-reactant, all 12 processes of Co, Cu, Ni and W really gave oxides, but it gave the metal in 7. It was off by a mean 122 K (23% of the absolute temperature; +89 K with its sign) in 11 lowest reported temperatures of growth, most of all on the nitrides, against 79 K for guessing their median. In 11 temperatures of decomposition, many only bounds and none on Cu or Ni, it was off by 264 K (51%; +264 K), or 135 K (26%; +84 K) with graphite, against 66 K. Those figures count as 650 °C the 2 that didn't grow below that, and the 7 that didn't decompose (1 with graphite)."], "members": [{"member": "Al(C2H5)3", "note": "None up to 923 K in rev-vdW-DF2, r²SCAN+rVV10, optB88-vdW and RPBE. The precursor's carbon has no sink in the model's main runs, so any that stays shuts the face, and limits the growth by assumption. A lack of deposition by the precursor alone, or a window's upper end, is therefore no sign that it's stable. In the other limit, if its carbon can also become graphite with no barrier, which may be too easy, the precursor alone first goes on depositing at 325 °C in rev-vdW-DF2. Only bare C atoms and chains become graphite, so any other fragments can jam the face, and delay that by over 100 K."}, {"member": "Al(CH3)2Cl and then H2", "note": "None up to 923 K in RPBE. With shared crowding, none. The cycles already deposit from 623 K in rev-vdW-DF2 (solid C), 598 K in r²SCAN+rVV10 (solid Al4C3) and 648 K in optB88-vdW (solid C), and only the favouring of that solid keeps this from counting. How much of it would form wasn't calculated. The precursor's carbon has no sink in the model's main runs, so any that stays shuts the face, and limits the growth by assumption. A lack of deposition by the precursor alone, or a window's upper end, is therefore no sign that it's stable. In the other limit, if its carbon can also become graphite with no barrier, which may be too easy, the precursor alone first goes on depositing at 325 °C in rev-vdW-DF2. Only bare C atoms and chains become graphite, so any other fragments can jam the face, and delay that by over 100 K. At 300 °C in r²SCAN+rVV10, where no growth is given, Co starts to deposit within 200 more cycles, though perhaps not as the pure film. A functional was run so long at one temperature at most, so growth may start late at others too. At 375 °C in rev-vdW-DF2; 325 to 350 °C in r²SCAN+rVV10; 400 °C in optB88-vdW the cycles don't settle, but swing, and their mean is given. Such swings need the model's uniform layer, and may not be real.", "rev-vdW-DF2": 748.0, "r²SCAN+rVV10": 623.0, "optB88-vdW": 773.0}, {"member": "Al(CH3)3", "note": "None up to 923 K in rev-vdW-DF2, r²SCAN+rVV10, optB88-vdW and RPBE. The precursor's carbon has no sink in the model's main runs, so any that stays shuts the face, and limits the growth by assumption. A lack of deposition by the precursor alone, or a window's upper end, is therefore no sign that it's stable. In the other limit, if its carbon can also become graphite with no barrier, which may be too easy, the precursor alone first goes on depositing at 325 °C in rev-vdW-DF2. Only bare C atoms and chains become graphite, so any other fragments can jam the face, and delay that by over 100 K."}, {"member": "Al(CH3)3 and then H2", "note": "None up to 923 K in rev-vdW-DF2 and RPBE. The cycles already deposit from 698 K in rev-vdW-DF2 (solid C), and only the favouring of that solid keeps this from counting. How much of it would form wasn't calculated. The precursor's carbon has no sink in the model's main runs, so any that stays shuts the face, and limits the growth by assumption. A lack of deposition by the precursor alone, or a window's upper end, is therefore no sign that it's stable. In the other limit, if its carbon can also become graphite with no barrier, which may be too easy, the precursor alone first goes on depositing at 325 °C in rev-vdW-DF2. Only bare C atoms and chains become graphite, so any other fragments can jam the face, and delay that by over 100 K. At 325 °C in r²SCAN+rVV10, where no growth is given, Co starts to deposit within 200 more cycles, though perhaps not as the pure film. A functional was run so long at one temperature at most, so growth may start late at others too. At 375 °C in rev-vdW-DF2; 400 °C in optB88-vdW the cycles don't settle, but swing, and their mean is given. Such swings need the model's uniform layer, and may not be real.", "r²SCAN+rVV10": 723.0, "optB88-vdW": 798.0}, {"member": "Al(CH3CH(CH2)CH3)3", "note": "None up to 923 K in rev-vdW-DF2, r²SCAN+rVV10, optB88-vdW and RPBE. The precursor's carbon has no sink in the model's main runs, so any that stays shuts the face, and limits the growth by assumption. A lack of deposition by the precursor alone, or a window's upper end, is therefore no sign that it's stable. In the other limit, if its carbon can also become graphite with no barrier, which may be too easy, the precursor alone first goes on depositing at 325 °C in rev-vdW-DF2. Only bare C atoms and chains become graphite, so any other fragments can jam the face, and delay that by over 100 K."}, {"member": "Al(N(CH3)2)3 and then H2", "note": "None up to 923 K in r²SCAN+rVV10 and RPBE. With shared crowding, none. The precursor's carbon has no sink in the model's main runs, so any that stays shuts the face, and limits the growth by assumption. A lack of deposition by the precursor alone, or a window's upper end, is therefore no sign that it's stable. In the other limit, if its carbon can also become graphite with no barrier, which may be too easy, the precursor alone first goes on depositing at 325 °C in rev-vdW-DF2. Only bare C atoms and chains become graphite, so any other fragments can jam the face, and delay that by over 100 K. In rev-vdW-DF2 at 375 °C a dose converts or removes nearly all of the main solid in the one layer within reach, so with a deeper reach it might go on.", "rev-vdW-DF2": 798.0, "optB88-vdW": 773.0}, {"member": "AlCl3 and then H2", "note": "None up to 923 K in rev-vdW-DF2, r²SCAN+rVV10, optB88-vdW and RPBE. The precursor's carbon has no sink in the model's main runs, so any that stays shuts the face, and limits the growth by assumption. A lack of deposition by the precursor alone, or a window's upper end, is therefore no sign that it's stable. In the other limit, if its carbon can also become graphite with no barrier, which may be too easy, the precursor alone first goes on depositing at 325 °C in rev-vdW-DF2. Only bare C atoms and chains become graphite, so any other fragments can jam the face, and delay that by over 100 K."}, {"member": "AlH(CH3)2", "note": "None up to 923 K in rev-vdW-DF2, r²SCAN+rVV10, optB88-vdW and RPBE. The precursor's carbon has no sink in the model's main runs, so any that stays shuts the face, and limits the growth by assumption. A lack of deposition by the precursor alone, or a window's upper end, is therefore no sign that it's stable. In the other limit, if its carbon can also become graphite with no barrier, which may be too easy, the precursor alone first goes on depositing at 325 °C in rev-vdW-DF2. Only bare C atoms and chains become graphite, so any other fragments can jam the face, and delay that by over 100 K."}, {"member": "AlH3(N(CH3)3)", "note": "None up to 923 K in rev-vdW-DF2, r²SCAN+rVV10, optB88-vdW and RPBE. The precursor's carbon has no sink in the model's main runs, so any that stays shuts the face, and limits the growth by assumption. A lack of deposition by the precursor alone, or a window's upper end, is therefore no sign that it's stable. In the other limit, if its carbon can also become graphite with no barrier, which may be too easy, the precursor alone first goes on depositing at 325 °C in rev-vdW-DF2. Only bare C atoms and chains become graphite, so any other fragments can jam the face, and delay that by over 100 K. At 400 °C in optB88-vdW the cycles don't settle, but swing, and their mean is given. Such swings need the model's uniform layer, and may not be real."}, {"member": "AlI3 and then H2", "note": "None up to 923 K in RPBE. The cycles already deposit from 623 K in rev-vdW-DF2 (solid C) and 648 K in optB88-vdW (solid C), and only the favouring of that solid keeps this from counting. How much of it would form wasn't calculated. The precursor's carbon has no sink in the model's main runs, so any that stays shuts the face, and limits the growth by assumption. A lack of deposition by the precursor alone, or a window's upper end, is therefore no sign that it's stable. In the other limit, if its carbon can also become graphite with no barrier, which may be too easy, the precursor alone first goes on depositing at 325 °C in rev-vdW-DF2. Only bare C atoms and chains become graphite, so any other fragments can jam the face, and delay that by over 100 K.", "rev-vdW-DF2": 748.0, "r²SCAN+rVV10": 748.0, "optB88-vdW": 748.0}], "agreement": {"margin": 25.0, "all methods": {"on_each_member's_sign": {"agree": 4, "disagree": 0}, "on_each_pair's_order": {"agree": 0, "disagree": 0, "too_close_to_tell": 5}}, "rev-vdW-DF2 against optB88-vdW": {"on_each_member's_sign": {"agree": 3, "disagree": 0}, "on_each_pair's_order": {"agree": 0, "disagree": 0, "too_close_to_tell": 3}, "mean_difference": 0.0, "mean_absolute_difference_as_percent_of_the_mean_size": 2.2, "mean_absolute_difference_in_changes_between_members_as_percent_of_their_mean_size": null}, "r²SCAN+rVV10 against optB88-vdW": {"on_each_member's_sign": {"agree": 3, "disagree": 0}, "on_each_pair's_order": {"agree": 0, "disagree": 0, "too_close_to_tell": 3}, "mean_difference": -75.0, "mean_absolute_difference_as_percent_of_the_mean_size": 9.7, "mean_absolute_difference_in_changes_between_members_as_percent_of_their_mean_size": 300.0}}}, {"quantity": "the width of the film's window of self-limited growth up to 400 °C, in K (25 for each temperature in it)", "methods_and_checks": ["Our own mean-field simulations of thermal ALD on one face of the film, every 25 °C from 50 to 650 °C, with rate constants from plane-wave DFT: rev-vdW-DF2's structures and vibrations, and each functional's single points. Doses are 10 Pa of the precursor for 2 s and 100 Pa of each co-reactant for 10 s. optB88-vdW is close kin to rev-vdW-DF2, and RPBE has no dispersion, which can give a molecule a false barrier to landing. The model has only the film's own surface and buries free carbon only where a quantity says so, so it can miss the decomposition that ends a real window. It assumes that by-products never return, so that an uphill cycle can run, that a dose of Si or B limits itself, and that just one layer of a compound film can react in a cycle, and mixes freely. It also assumes that H and a co-reactant's own species don't crowd the precursor's, though in DFT's layers they do. Many windows rest on that, so a note gives rev-vdW-DF2's value with shared crowding where it differs. Each cycle has its own list of steps, whose choice can change a carbon-bearing precursor's growth hundreds of times, and decide whether there is any. A full layer can jam, since a step's products need their whole size in it, which can give a false lack of growth. Growth can be very sensitive to those sizes: making one residue 7% smaller cut one cycle's a hundredfold, and giving fragments that differ only in H their own sizes, in place of one, moved some onsets by over 200 K, in several functionals alike. Growth counts as the film's where it's near its composition, the precursor doesn't go on depositing with its residues, and no one foreign solid stays favoured, with over one atom a nm² of its foreign elements on the face, through all the doses (in unlimited growth, the precursor's) of the last cycle, or of most of the last ones where they swing. One usually is after some dose, so a real film may be impure. Growth doesn't count as self-limited where a longer dose of the precursor, or of a co-reactant with Al or Zn, was found to raise the deposit steeply, to several layers. All four functionals put every checked deposition from a halide, a carbonyl or RuO4 too far uphill, by about half of its enthalpy's mean size, so a lack of growth, or etching, may be false even where they agree. This model missed our pass mark against published processes (70% of each outcome right, and temperatures within 50 K, better than guessing their median and 75% in order). So did an earlier version, whose cases guided its changes. It ran at its own doses, on flat faces, and is fitted to no case, but wasn't built blind to any. Growth counted, self-limited or not, at any temperature that the paper tried, unless one foreign solid stayed favoured. The figures are rev-vdW-DF2's. Its new cases are too few for a pass. Of 6 processes that grew the metal, it grew it in 3, but all of those are just old cases with one more dose. In 6 that grew an oxide or a nitride, it grew no metal, but nothing else either. For 7 precursors, its temperatures of decomposition were a mean 219 K from the published ones (42% of the absolute temperature; +162 K with its sign), or 120 K (23%; +40 K) if their carbon can become graphite, against 85 K for guessing their median. Many of the published ones are only upper bounds, and one is disputed. On the old cases, which are no test of the changes, it grew the metal in 19 of the 24 that did (RPBE in 4, and rev-vdW-DF2 in 2 if every adsorbate crowds every other), and wrongly in 3 of the 11 that didn't. It was off by 78 K (16%; +58 K) in 18 lowest reported temperatures of growth, against 47 K for guessing, and by 267 K (50%; +255 K) in 8 of decomposition, or 126 K (24%; +37 K) with graphite, against 86 K. Temperatures outside 50 to 650 °C count as those ends, and without graphite 9 of the 15 precursors didn't decompose below 650 °C. Most of the processes that grew the metal burn the ligands of Ru, Rh or Ir, and none confirms the model's growth from a chloride, or of a silicide or an aluminide. The model also missed our pass mark on published processes for Co, Cu, Ni, Pt, W and four nitrides, with no silicide or aluminide among them. They were listed beforehand, but the model was then changed after runs on closely related cycles, and a few weren't calculated. In rev-vdW-DF2 it grew the metal in 13 of 15 that did (7 if every adsorbate crowds every other, and 4 in RPBE), though two of those were only a Cu precursor's own decomposition. The count stayed at 13 until more of nitrogen's steps were added, which made it 14, but that came after these results had been seen, so the gain is no test. It grew the metal in just 2 of 12 more that had been set aside as poorer tests. It grew a conducting nitride in 2 of 10 that did, and only from 450 °C. Of 28 that gave an oxide, another nitride or nothing, it wrongly grew the conductor in 11 (4 with that crowding), and nothing in 14. With O₂ or O₃ as the only co-reactant, all 12 processes of Co, Cu, Ni and W really gave oxides, but it gave the metal in 7. It was off by a mean 122 K (23% of the absolute temperature; +89 K with its sign) in 11 lowest reported temperatures of growth, most of all on the nitrides, against 79 K for guessing their median. In 11 temperatures of decomposition, many only bounds and none on Cu or Ni, it was off by 264 K (51%; +264 K), or 135 K (26%; +84 K) with graphite, against 66 K. Those figures count as 650 °C the 2 that didn't grow below that, and the 7 that didn't decompose (1 with graphite)."], "members": [{"member": "Al(C2H5)3", "note": "The precursor's carbon has no sink in the model's main runs, so any that stays shuts the face, and limits the growth by assumption. A lack of deposition by the precursor alone, or a window's upper end, is therefore no sign that it's stable. In the other limit, if its carbon can also become graphite with no barrier, which may be too easy, the precursor alone first goes on depositing at 325 °C in rev-vdW-DF2. Only bare C atoms and chains become graphite, so any other fragments can jam the face, and delay that by over 100 K.", "rev-vdW-DF2": 0.0, "r²SCAN+rVV10": 0.0, "optB88-vdW": 0.0, "RPBE": 0.0}, {"member": "Al(CH3)2Cl and then H2", "note": "The precursor's carbon has no sink in the model's main runs, so any that stays shuts the face, and limits the growth by assumption. A lack of deposition by the precursor alone, or a window's upper end, is therefore no sign that it's stable. In the other limit, if its carbon can also become graphite with no barrier, which may be too easy, the precursor alone first goes on depositing at 325 °C in rev-vdW-DF2. Only bare C atoms and chains become graphite, so any other fragments can jam the face, and delay that by over 100 K. At 300 °C in r²SCAN+rVV10, where no growth is given, Co starts to deposit within 200 more cycles, though perhaps not as the pure film. A functional was run so long at one temperature at most, so growth may start late at others too. At 375 °C in rev-vdW-DF2; 325 to 350 °C in r²SCAN+rVV10; 400 °C in optB88-vdW the cycles don't settle, but swing, and their mean is given. Such swings need the model's uniform layer, and may not be real.", "rev-vdW-DF2": 0.0, "r²SCAN+rVV10": 50.0, "optB88-vdW": 0.0, "RPBE": 0.0}, {"member": "Al(CH3)3", "note": "The precursor's carbon has no sink in the model's main runs, so any that stays shuts the face, and limits the growth by assumption. A lack of deposition by the precursor alone, or a window's upper end, is therefore no sign that it's stable. In the other limit, if its carbon can also become graphite with no barrier, which may be too easy, the precursor alone first goes on depositing at 325 °C in rev-vdW-DF2. Only bare C atoms and chains become graphite, so any other fragments can jam the face, and delay that by over 100 K.", "rev-vdW-DF2": 0.0, "r²SCAN+rVV10": 0.0, "optB88-vdW": 0.0, "RPBE": 0.0}, {"member": "Al(CH3)3 and then H2", "note": "The precursor's carbon has no sink in the model's main runs, so any that stays shuts the face, and limits the growth by assumption. A lack of deposition by the precursor alone, or a window's upper end, is therefore no sign that it's stable. In the other limit, if its carbon can also become graphite with no barrier, which may be too easy, the precursor alone first goes on depositing at 325 °C in rev-vdW-DF2. Only bare C atoms and chains become graphite, so any other fragments can jam the face, and delay that by over 100 K. At 325 °C in r²SCAN+rVV10, where no growth is given, Co starts to deposit within 200 more cycles, though perhaps not as the pure film. A functional was run so long at one temperature at most, so growth may start late at others too. At 375 °C in rev-vdW-DF2; 400 °C in optB88-vdW the cycles don't settle, but swing, and their mean is given. Such swings need the model's uniform layer, and may not be real.", "rev-vdW-DF2": 0.0, "r²SCAN+rVV10": 0.0, "optB88-vdW": 0.0, "RPBE": 0.0}, {"member": "Al(CH3CH(CH2)CH3)3", "note": "The precursor's carbon has no sink in the model's main runs, so any that stays shuts the face, and limits the growth by assumption. A lack of deposition by the precursor alone, or a window's upper end, is therefore no sign that it's stable. In the other limit, if its carbon can also become graphite with no barrier, which may be too easy, the precursor alone first goes on depositing at 325 °C in rev-vdW-DF2. Only bare C atoms and chains become graphite, so any other fragments can jam the face, and delay that by over 100 K.", "rev-vdW-DF2": 0.0, "r²SCAN+rVV10": 0.0, "optB88-vdW": 0.0, "RPBE": 0.0}, {"member": "Al(N(CH3)2)3 and then H2", "note": "The precursor's carbon has no sink in the model's main runs, so any that stays shuts the face, and limits the growth by assumption. A lack of deposition by the precursor alone, or a window's upper end, is therefore no sign that it's stable. In the other limit, if its carbon can also become graphite with no barrier, which may be too easy, the precursor alone first goes on depositing at 325 °C in rev-vdW-DF2. Only bare C atoms and chains become graphite, so any other fragments can jam the face, and delay that by over 100 K. In rev-vdW-DF2 at 375 °C a dose converts or removes nearly all of the main solid in the one layer within reach, so with a deeper reach it might go on.", "rev-vdW-DF2": 0.0, "r²SCAN+rVV10": 0.0, "optB88-vdW": 0.0, "RPBE": 0.0}, {"member": "AlCl3 and then H2", "note": "The precursor's carbon has no sink in the model's main runs, so any that stays shuts the face, and limits the growth by assumption. A lack of deposition by the precursor alone, or a window's upper end, is therefore no sign that it's stable. In the other limit, if its carbon can also become graphite with no barrier, which may be too easy, the precursor alone first goes on depositing at 325 °C in rev-vdW-DF2. Only bare C atoms and chains become graphite, so any other fragments can jam the face, and delay that by over 100 K.", "rev-vdW-DF2": 0.0, "r²SCAN+rVV10": 0.0, "optB88-vdW": 0.0, "RPBE": 0.0}, {"member": "AlH(CH3)2", "note": "The precursor's carbon has no sink in the model's main runs, so any that stays shuts the face, and limits the growth by assumption. A lack of deposition by the precursor alone, or a window's upper end, is therefore no sign that it's stable. In the other limit, if its carbon can also become graphite with no barrier, which may be too easy, the precursor alone first goes on depositing at 325 °C in rev-vdW-DF2. Only bare C atoms and chains become graphite, so any other fragments can jam the face, and delay that by over 100 K.", "rev-vdW-DF2": 0.0, "r²SCAN+rVV10": 0.0, "optB88-vdW": 0.0, "RPBE": 0.0}, {"member": "AlH3(N(CH3)3)", "note": "The precursor's carbon has no sink in the model's main runs, so any that stays shuts the face, and limits the growth by assumption. A lack of deposition by the precursor alone, or a window's upper end, is therefore no sign that it's stable. In the other limit, if its carbon can also become graphite with no barrier, which may be too easy, the precursor alone first goes on depositing at 325 °C in rev-vdW-DF2. Only bare C atoms and chains become graphite, so any other fragments can jam the face, and delay that by over 100 K. At 400 °C in optB88-vdW the cycles don't settle, but swing, and their mean is given. Such swings need the model's uniform layer, and may not be real.", "rev-vdW-DF2": 0.0, "r²SCAN+rVV10": 0.0, "optB88-vdW": 0.0, "RPBE": 0.0}, {"member": "AlI3 and then H2", "note": "The precursor's carbon has no sink in the model's main runs, so any that stays shuts the face, and limits the growth by assumption. A lack of deposition by the precursor alone, or a window's upper end, is therefore no sign that it's stable. In the other limit, if its carbon can also become graphite with no barrier, which may be too easy, the precursor alone first goes on depositing at 325 °C in rev-vdW-DF2. Only bare C atoms and chains become graphite, so any other fragments can jam the face, and delay that by over 100 K.", "rev-vdW-DF2": 0.0, "r²SCAN+rVV10": 0.0, "optB88-vdW": 0.0, "RPBE": 0.0}], "agreement": {"margin": 25.0, "all methods but RPBE": {"on_each_member's_sign": {"agree": 0, "disagree": 0, "too_close_to_tell": 10}, "on_each_pair's_order": {"agree": 0, "disagree": 0, "too_close_to_tell": 45}}, "all methods": {"on_each_member's_sign": {"agree": 0, "disagree": 0, "too_close_to_tell": 10}, "on_each_pair's_order": {"agree": 0, "disagree": 0, "too_close_to_tell": 45}}, "r²SCAN+rVV10 against rev-vdW-DF2": {"on_each_member's_sign": {"agree": 0, "disagree": 0, "too_close_to_tell": 10}, "on_each_pair's_order": {"agree": 0, "disagree": 0, "too_close_to_tell": 45}, "mean_difference": 5.0, "mean_absolute_difference_as_percent_of_the_mean_size": null, "mean_absolute_difference_in_changes_between_members_as_percent_of_their_mean_size": null}, "optB88-vdW against rev-vdW-DF2": {"on_each_member's_sign": {"agree": 0, "disagree": 0, "too_close_to_tell": 10}, "on_each_pair's_order": {"agree": 0, "disagree": 0, "too_close_to_tell": 45}, "mean_difference": 0.0, "mean_absolute_difference_as_percent_of_the_mean_size": null, "mean_absolute_difference_in_changes_between_members_as_percent_of_their_mean_size": null}, "RPBE against rev-vdW-DF2": {"on_each_member's_sign": {"agree": 0, "disagree": 0, "too_close_to_tell": 10}, "on_each_pair's_order": {"agree": 0, "disagree": 0, "too_close_to_tell": 45}, "mean_difference": 0.0, "mean_absolute_difference_as_percent_of_the_mean_size": null, "mean_absolute_difference_in_changes_between_members_as_percent_of_their_mean_size": null}}}]}